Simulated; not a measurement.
{"material": "amorphous Al₅₀Si₂₅Y₂₅ oxide", "family": "silicate, aluminate and oxynitride glasses", "design": {"Al": 50, "Mg": 0, "Sr": 0, "La": 0, "Y": 25, "Sc": 0, "Ta": 0, "Ti": 0, "nitrogen": 0}, "nominal_atomic_percent": {"Al": 19.05, "Si": 9.52, "Y": 9.52, "O": 61.91}, "method": "One small cell of this glass, which a learned potential quenched from the melt. r²SCAN in the DFT code relaxed the atoms without spin, in a cell whose volume the potential had set, and HSE06 was run on the result. A gap lies between a cell's highest filled and lowest empty levels at Γ, so tail and defect states count. The formation energy is from the elements' crystals and O₂ and N₂ molecules, with no correction. The quench is many orders of magnitude faster than any real melt's, and the glass has no hydrogen or pores, so a deposited film may be denser or lighter. This composition may crystallise or unmix when it is really melted.", "check_against_measurements": "None of these values has been checked against measurements.", "atoms_in_the_cell": {"Al": 15, "O": 49, "Si": 8, "Y": 7}, "shows_crystalline_order": false, "formation_energy_ev_per_atom": -3.244, "r2scan_gap_ev": 4.51, "hse06_gap_ev": 5.607, "relaxation": {"converged": true, "steps": 7, "energy_change_ev": -0.067, "largest_force_left_ev_per_angstrom": 0.047}, "structure_from_the_learned_potential": {"cubic_cell_side_angstrom": 10.042, "positions_angstrom": {"Al": [[6.971, 2.346, 7.483], [4.742, 2.709, 2.502], [4.956, 0.707, 0.471], [6.85, 7.923, 6.459], [8.387, 9.207, 3.907], [0.492, 4.187, 6.033], [9.461, 8.222, 1.009], [6.561, 3.343, 0.041], [3.786, 7.262, 6.961], [1.942, 3.857, 3.448], [1.471, 9.427, 2.694], [4.962, 7.766, 9.183], [4.233, 5.117, 0.302], [0.608, 1.995, 1.218], [7.86, 0.683, 1.292]], "O": [[3.668, 3.52, 3.658], [6.572, 7.083, 2.028], [4.182, 5.492, 6.742], [3.276, 3.007, 7.231], [7.991, 8.238, 7.736], [2.917, 7.989, 5.688], [5.07, 9.009, 0.382], [2.719, 8.129, 2.707], [8.72, 0.818, 4.664], [4.923, 3.634, 0.983], [7.171, 9.824, 2.648], [7.934, 3.2, 8.785], [6.848, 8.961, 5.035], [3.235, 7.788, 8.582], [5.379, 6.18, 9.671], [7.908, 0.838, 7.712], [5.38, 7.943, 7.401], [7.392, 4.507, 1.051], [0.29, 2.104, 9.548], [9.027, 6.533, 1.326], [6.926, 6.29, 5.673], [6.233, 2.819, 3.459], [2.951, 4.816, 9.138], [4.299, 9.928, 4.581], [4.488, 1.029, 2.101], [9.009, 1.859, 1.931], [9.966, 2.918, 7.123], [1.702, 5.099, 6.782], [3.177, 5.903, 1.47], [7.04, 3.031, 5.847], [5.377, 1.281, 6.947], [4.45, 6.447, 3.757], [1.255, 3.506, 1.861], [5.551, 3.079, 8.532], [1.629, 9.986, 4.378], [3.83, 1.137, 9.19], [2.51, 0.349, 6.727], [9.208, 5.002, 5.357], [0.013, 4.713, 9.081], [8.525, 9.502, 0.033], [0.919, 7.892, 0.206], [0.136, 9.709, 7.918], [1.579, 0.511, 1.33], [8.944, 7.593, 4.514], [9.75, 9.031, 2.559], [7.792, 5.307, 3.415], [0.852, 3.095, 4.658], [1.802, 5.631, 3.579], [6.567, 1.527, 0.42]], "Si": [[4.376, 2.05, 7.952], [2.927, 9.576, 5.364], [8.607, 9.579, 8.34], [3.018, 4.604, 7.529], [8.302, 6.167, 4.765], [7.591, 5.887, 1.819], [9.577, 3.25, 8.702], [3.015, 6.53, 2.999]], "Y": [[8.463, 3.012, 3.847], [5.203, 8.592, 2.754], [0.417, 0.984, 6.065], [1.076, 5.655, 0.526], [1.98, 9.528, 9.118], [6.162, 0.995, 4.912], [5.391, 4.73, 4.866]]}}, "structure_relaxed_by_dft": {"cubic_cell_side_angstrom": 10.042, "positions_angstrom": {"Al": [[6.99, 2.354, 7.493], [4.74, 2.711, 2.494], [4.954, 0.71, 0.473], [6.848, 7.909, 6.462], [8.373, 9.194, 3.896], [0.496, 4.187, 6.048], [9.445, 8.221, 0.994], [6.566, 3.35, 0.04], [3.771, 7.281, 6.95], [1.937, 3.862, 3.446], [1.445, 9.407, 2.687], [4.955, 7.772, 9.174], [4.243, 5.14, 0.321], [0.616, 1.995, 1.218], [7.862, 0.684, 1.295]], "O": [[3.671, 3.537, 3.653], [6.61, 7.088, 2.033], [4.175, 5.508, 6.757], [3.305, 3.025, 7.234], [7.998, 8.221, 7.736], [2.902, 7.979, 5.663], [5.074, 9.01, 0.386], [2.706, 8.119, 2.713], [8.709, 0.811, 4.665], [4.935, 3.649, 0.982], [7.149, 9.843, 2.649], [7.956, 3.183, 8.802], [6.85, 8.943, 5.025], [3.229, 7.81, 8.57], [5.376, 6.192, 9.662], [7.88, 0.82, 7.68], [5.37, 7.948, 7.386], [7.412, 4.502, 1.053], [0.308, 2.082, 9.546], [9.053, 6.527, 1.32], [6.933, 6.292, 5.647], [6.216, 2.818, 3.475], [2.96, 4.822, 9.153], [4.29, 9.926, 4.582], [4.461, 1.038, 2.09], [9.015, 1.855, 1.936], [9.96, 2.906, 7.126], [1.704, 5.091, 6.81], [3.173, 5.903, 1.487], [7.04, 3.02, 5.85], [5.364, 1.278, 6.955], [4.456, 6.456, 3.75], [1.243, 3.518, 1.862], [5.578, 3.095, 8.524], [1.618, 9.981, 4.366], [3.838, 1.156, 9.192], [2.484, 0.319, 6.716], [9.204, 5.002, 5.392], [0.012, 4.704, 9.08], [8.514, 9.503, 0.026], [0.907, 7.925, 0.192], [0.121, 9.717, 7.915], [1.575, 0.501, 1.33], [8.96, 7.587, 4.506], [9.716, 9.046, 2.536], [7.825, 5.293, 3.413], [0.845, 3.095, 4.665], [1.799, 5.628, 3.607], [6.567, 1.535, 0.434]], "Si": [[4.393, 2.064, 7.962], [2.913, 9.562, 5.348], [8.594, 9.577, 8.333], [3.027, 4.61, 7.546], [8.321, 6.167, 4.763], [7.621, 5.885, 1.82], [9.595, 3.239, 8.71], [3.003, 6.524, 3.015]], "Y": [[8.467, 2.998, 3.857], [5.225, 8.576, 2.755], [0.415, 0.973, 6.066], [1.097, 5.676, 0.487], [1.96, 9.547, 9.106], [6.154, 0.983, 4.947], [5.4, 4.711, 4.869]]}}, "run_times": ["a learned potential's quench at 7 K/ps in LAMMPS, 4 melts to a run, 4 runs (399 atoms): 3,220 to 3,282 s each on 4 vCPUs (AMD EPYC).", "a learned potential's quench of 6 small cells in LAMMPS (79 atoms): 256 s on 4 vCPUs (AMD EPYC).", "r²SCAN relaxation, 6 runs (76 to 81 atoms): 17 to 23 s each on 16 vCPUs (AMD EPYC).", "r²SCAN single point, 6 runs (76 to 81 atoms): 6 to 8 s each on 16 vCPUs (AMD EPYC).", "HSE06 single point, 6 runs (76 to 81 atoms): 11 to 29 s each on 16 vCPUs (AMD EPYC)."]}